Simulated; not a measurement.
{"formula": "YMg4In2", "space_group": "P4_2/mnm", "property": "plasma frequency and Fermi velocity", "method": {"name": "r²SCAN", "program": "The DFT code and BoltzTraP2 26.3.1", "known_error": "In our tests on 28 metals, its plasma frequencies missed the measured ones by 13% in the median and were mostly too high, most of all in the magnets Fe and FeSn, at 1.7 and 2.6 times the measured."}, "notes": ["BoltzTraP2 interpolated the bands from 420 irreducible k-points. The sums over the Fermi surface are at 300 K, without spin–orbit coupling. The plasma frequency is Drude's, unscreened. All electrons are taken to have one mean free path λ, which isn't calculated. Correlations that make electrons heavier are left out."], "structure": {"cell": {"a": 8.52, "c": 4.639}, "sites": [["Y", "2a", 0, 0, 0], ["Mg", "8i", 0.1514, 0.602, 0], ["In", "4f", 0.2987, 0.2987, 0]], "relaxed_in": "r²SCAN", "starting_structure": "a guess, made by putting other elements into a known structure and scaling its cell"}, "values": {"plasma_frequency_eV": 3.65, "rms_fermi_velocity_1e5_m_per_s": 5.04, "resistivity_times_mean_free_path_1e-16_ohm_m2": 19.9, "lowest_plasma_frequency_eV": 3.6, "highest_plasma_frequency_eV": 3.75, "resistivity_times_mean_free_path_along_best_axis_1e-16_ohm_m2": 19.7, "resistivity_times_mean_free_path_along_worst_axis_1e-16_ohm_m2": 20.0}, "ground_state": {"method": "r²SCAN", "program": "dft", "energy_above_hull_meV_per_atom": 59, "magnetic_order": "none"}, "notes_on_the_results": {"notes": ["The plasma frequency is 3.60 eV in the ab plane and 3.75 along c, with a root mean square of 3.65. On their own k-mesh, these sums have 0.48 states per eV and atom at the Fermi level.", "The resistivity times λ is 20.0 × 10⁻¹⁶ Ω m² in the ab plane and 19.7 along c, with a harmonic mean of 19.9."]}, "run_times": {"this_property": ["r²SCAN single point with band energies, 7 runs (14 atoms, 160 k-points): from 6 s (bands at 36 k-points) to 23 s (bands at 420 k-points) on 16 vCPUs (AMD EPYC), summing to 2.0 min.", "BoltzTraP2, band interpolation and Boltzmann transport, 4 runs (14 atoms, 10 bands): from 4 s (36 irreducible k-points) to 5 s (420 irreducible k-points) on 4 vCPUs (AMD EPYC), summing to 18 s.", "Together these used 33 vCPU-minutes."]}}